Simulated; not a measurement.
{"series": "Diffusion of Os along interfaces of Cu (fcc)", "what_changes": "the liner or cap", "about": "These values are gathered from the members' own records, and the series may have further members that aren't given here. A pair of members is compared in the methods that have both. The methods disagree on it if two put it in opposite orders, each by more than any stated margin, and it's otherwise too close to tell if one is within that margin. Signs are counted likewise. A percentage is null where the mean size is within the margin. Agreement between methods doesn't show that they're right.", "quantities": [{"quantity": "activation energy in the easiest direction, in eV", "methods_and_checks": ["r²SCAN forms and saddles in the DFT code, from a learned potential's search, with the other methods as single points on those structures, scaled to their own lattices. They're at 0 K, with one defect in a small periodic cell. Each activation energy counts from the lowest state in its own cell, so an interface that binds the mover can have a higher one than the crystal and still carry more. H, B, C, N and O were made to travel only as interstitials. Guests weren't tried inside the liner or cap. This sort missed its lab check, of activation energies along wires' interfaces. Differences between liners or caps were off by 0.39 eV, or 128% of their measured size. Real liners and caps are often amorphous, and ours are crystals."], "members": [{"member": "coincidence interface of Cu(111) with Ta-terminated WC-type TaN(0001)", "note": "For Os in place of Cu, with one Cu vacancy, at the interface: its highest hop along [-101] moves 5 atoms at once, by 7.7 Å in all, in a cell only 8.8 Å wide, so its barrier may depend on that width.", "r²SCAN": 1.78, "PBEsol": 1.94, "RPBE": 1.56}, {"member": "coincidence interface of Cu(111) with Ti-terminated TiN(111)", "note": "For Os in place of Cu, with one Cu vacancy, at the interface: in this narrow cell it can travel through its periodic image, by a closed row of displaced atoms or by leaving a part of itself behind, which is no lone defect's route. Such forms, and the hops whose proposed paths do so, were set aside. For Os in place of Cu, with one Cu vacancy, at the interface: its highest hop along [-101] moves 3 atoms at once, by 7.3 Å in all, in a cell only 8.8 Å wide, so its barrier may depend on that width. For Os as an interstitial, or on a site beside an interstitial Cu atom, at the interface: in this narrow cell its displaced atoms can form a row that closes on its own image, which is no lone defect. Such forms were set aside, with the hops whose proposed paths pass them, though one such form lies 1.94 eV lower in r²SCAN, at the relaxations' settings. ", "r²SCAN": 1.72, "PBEsol": 1.9, "RPBE": 1.62}, {"member": "coincidence interface of Cu(111) with β-Si3N4(0001)", "r²SCAN": 2.66, "PBEsol": 2.7, "RPBE": 2.36}], "agreement": {"margin": 0.05, "all methods": {"on_each_member's_sign": {"agree": 3, "disagree": 0}, "on_each_pair's_order": {"agree": 2, "disagree": 1}}, "PBEsol against r²SCAN": {"on_each_member's_sign": {"agree": 3, "disagree": 0}, "on_each_pair's_order": {"agree": 2, "disagree": 0, "too_close_to_tell": 1}, "mean_difference": 0.127, "mean_absolute_difference_as_percent_of_the_mean_size": 6.2, "mean_absolute_difference_in_changes_between_members_as_percent_of_their_mean_size": 14.9}, "RPBE against r²SCAN": {"on_each_member's_sign": {"agree": 3, "disagree": 0}, "on_each_pair's_order": {"agree": 2, "disagree": 1}, "mean_difference": -0.207, "mean_absolute_difference_as_percent_of_the_mean_size": 10.1, "mean_absolute_difference_in_changes_between_members_as_percent_of_their_mean_size": 21.3}}}, {"quantity": "segregation energy of the lowest state, in eV (negative where it's bound)", "methods_and_checks": ["r²SCAN forms and saddles in the DFT code, from a learned potential's search, with the other methods as single points on those structures, scaled to their own lattices. They're at 0 K, with one defect in a small periodic cell. Each activation energy counts from the lowest state in its own cell, so an interface that binds the mover can have a higher one than the crystal and still carry more. H, B, C, N and O were made to travel only as interstitials. Guests weren't tried inside the liner or cap. This sort missed its lab check, of activation energies along wires' interfaces. Differences between liners or caps were off by 0.39 eV, or 128% of their measured size. Real liners and caps are often amorphous, and ours are crystals."], "members": [{"member": "coincidence interface of Cu(111) with Ta-terminated WC-type TaN(0001)", "note": "For Os in place of Cu, with one Cu vacancy, at the interface: its highest hop along [-101] moves 5 atoms at once, by 7.7 Å in all, in a cell only 8.8 Å wide, so its barrier may depend on that width.", "r²SCAN": -1.26, "PBEsol": -1.22, "RPBE": -1.26}, {"member": "coincidence interface of Cu(111) with Ti-terminated TiN(111)", "note": "For Os in place of Cu, with one Cu vacancy, at the interface: in this narrow cell it can travel through its periodic image, by a closed row of displaced atoms or by leaving a part of itself behind, which is no lone defect's route. Such forms, and the hops whose proposed paths do so, were set aside. For Os in place of Cu, with one Cu vacancy, at the interface: its highest hop along [-101] moves 3 atoms at once, by 7.3 Å in all, in a cell only 8.8 Å wide, so its barrier may depend on that width. For Os as an interstitial, or on a site beside an interstitial Cu atom, at the interface: in this narrow cell its displaced atoms can form a row that closes on its own image, which is no lone defect. Such forms were set aside, with the hops whose proposed paths pass them, though one such form lies 1.94 eV lower in r²SCAN, at the relaxations' settings. ", "r²SCAN": -1.13, "PBEsol": -1.03, "RPBE": -1.06}, {"member": "coincidence interface of Cu(111) with β-Si3N4(0001)", "r²SCAN": -0.4, "PBEsol": -0.39, "RPBE": -0.38}], "agreement": {"margin": 0.05, "all methods": {"on_each_member's_sign": {"agree": 3, "disagree": 0}, "on_each_pair's_order": {"agree": 3, "disagree": 0}}, "PBEsol against r²SCAN": {"on_each_member's_sign": {"agree": 3, "disagree": 0}, "on_each_pair's_order": {"agree": 3, "disagree": 0}, "mean_difference": 0.05, "mean_absolute_difference_as_percent_of_the_mean_size": 5.4, "mean_absolute_difference_in_changes_between_members_as_percent_of_their_mean_size": 10.5}, "RPBE against r²SCAN": {"on_each_member's_sign": {"agree": 3, "disagree": 0}, "on_each_pair's_order": {"agree": 3, "disagree": 0}, "mean_difference": 0.03, "mean_absolute_difference_as_percent_of_the_mean_size": 3.2, "mean_absolute_difference_in_changes_between_members_as_percent_of_their_mean_size": 8.1}}}, {"quantity": "activation energy in the easiest direction less the perfect crystal's, in eV", "methods_and_checks": ["r²SCAN forms and saddles in the DFT code, from a learned potential's search, with the other methods as single points on those structures, scaled to their own lattices. They're at 0 K, with one defect in a small periodic cell. Each activation energy counts from the lowest state in its own cell, so an interface that binds the mover can have a higher one than the crystal and still carry more. H, B, C, N and O were made to travel only as interstitials. Guests weren't tried inside the liner or cap. This sort missed its lab check, of activation energies along wires' interfaces. Differences between liners or caps were off by 0.39 eV, or 128% of their measured size. Real liners and caps are often amorphous, and ours are crystals."], "members": [{"member": "coincidence interface of Cu(111) with Ta-terminated WC-type TaN(0001)", "note": "For Os in place of Cu, with one Cu vacancy, at the interface: its highest hop along [-101] moves 5 atoms at once, by 7.7 Å in all, in a cell only 8.8 Å wide, so its barrier may depend on that width.", "r²SCAN": -0.91, "PBEsol": -0.84, "RPBE": -0.88}, {"member": "coincidence interface of Cu(111) with Ti-terminated TiN(111)", "note": "For Os in place of Cu, with one Cu vacancy, at the interface: in this narrow cell it can travel through its periodic image, by a closed row of displaced atoms or by leaving a part of itself behind, which is no lone defect's route. Such forms, and the hops whose proposed paths do so, were set aside. For Os in place of Cu, with one Cu vacancy, at the interface: its highest hop along [-101] moves 3 atoms at once, by 7.3 Å in all, in a cell only 8.8 Å wide, so its barrier may depend on that width. For Os as an interstitial, or on a site beside an interstitial Cu atom, at the interface: in this narrow cell its displaced atoms can form a row that closes on its own image, which is no lone defect. Such forms were set aside, with the hops whose proposed paths pass them, though one such form lies 1.94 eV lower in r²SCAN, at the relaxations' settings. ", "r²SCAN": -0.98, "PBEsol": -0.87, "RPBE": -0.82}, {"member": "coincidence interface of Cu(111) with β-Si3N4(0001)", "r²SCAN": -0.04, "PBEsol": -0.08, "RPBE": -0.08}], "agreement": {"margin": 0.05, "all methods": {"on_each_member's_sign": {"agree": 2, "disagree": 0, "too_close_to_tell": 1}, "on_each_pair's_order": {"agree": 2, "disagree": 1}}, "PBEsol against r²SCAN": {"on_each_member's_sign": {"agree": 2, "disagree": 0, "too_close_to_tell": 1}, "on_each_pair's_order": {"agree": 2, "disagree": 0, "too_close_to_tell": 1}, "mean_difference": 0.0467, "mean_absolute_difference_as_percent_of_the_mean_size": 11.4, "mean_absolute_difference_in_changes_between_members_as_percent_of_their_mean_size": 16.0}, "RPBE against r²SCAN": {"on_each_member's_sign": {"agree": 2, "disagree": 0, "too_close_to_tell": 1}, "on_each_pair's_order": {"agree": 2, "disagree": 1}, "mean_difference": 0.05, "mean_absolute_difference_as_percent_of_the_mean_size": 11.9, "mean_absolute_difference_in_changes_between_members_as_percent_of_their_mean_size": 21.3}}}, {"quantity": "activation energy of that mover's dilute flux in the easiest direction less the perfect crystal's, in eV (with the segregation energy counted)", "methods_and_checks": ["r²SCAN forms and saddles in the DFT code, from a learned potential's search, with the other methods as single points on those structures, scaled to their own lattices. They're at 0 K, with one defect in a small periodic cell. Each activation energy counts from the lowest state in its own cell, so an interface that binds the mover can have a higher one than the crystal and still carry more. H, B, C, N and O were made to travel only as interstitials. Guests weren't tried inside the liner or cap. This sort missed its lab check, of activation energies along wires' interfaces. Differences between liners or caps were off by 0.39 eV, or 128% of their measured size. Real liners and caps are often amorphous, and ours are crystals."], "members": [{"member": "coincidence interface of Cu(111) with Ta-terminated WC-type TaN(0001)", "note": "For Os in place of Cu, with one Cu vacancy, at the interface: its highest hop along [-101] moves 5 atoms at once, by 7.7 Å in all, in a cell only 8.8 Å wide, so its barrier may depend on that width.", "r²SCAN": -2.18, "PBEsol": -2.06, "RPBE": -2.14}, {"member": "coincidence interface of Cu(111) with Ti-terminated TiN(111)", "note": "For Os in place of Cu, with one Cu vacancy, at the interface: in this narrow cell it can travel through its periodic image, by a closed row of displaced atoms or by leaving a part of itself behind, which is no lone defect's route. Such forms, and the hops whose proposed paths do so, were set aside. For Os in place of Cu, with one Cu vacancy, at the interface: its highest hop along [-101] moves 3 atoms at once, by 7.3 Å in all, in a cell only 8.8 Å wide, so its barrier may depend on that width. For Os as an interstitial, or on a site beside an interstitial Cu atom, at the interface: in this narrow cell its displaced atoms can form a row that closes on its own image, which is no lone defect. Such forms were set aside, with the hops whose proposed paths pass them, though one such form lies 1.94 eV lower in r²SCAN, at the relaxations' settings. ", "r²SCAN": -2.11, "PBEsol": -1.91, "RPBE": -1.88}, {"member": "coincidence interface of Cu(111) with β-Si3N4(0001)", "r²SCAN": -0.44, "PBEsol": -0.47, "RPBE": -0.46}], "agreement": {"margin": 0.05, "all methods": {"on_each_member's_sign": {"agree": 3, "disagree": 0}, "on_each_pair's_order": {"agree": 3, "disagree": 0}}, "PBEsol against r²SCAN": {"on_each_member's_sign": {"agree": 3, "disagree": 0}, "on_each_pair's_order": {"agree": 3, "disagree": 0}, "mean_difference": 0.0967, "mean_absolute_difference_as_percent_of_the_mean_size": 7.4, "mean_absolute_difference_in_changes_between_members_as_percent_of_their_mean_size": 13.2}, "RPBE against r²SCAN": {"on_each_member's_sign": {"agree": 3, "disagree": 0}, "on_each_pair's_order": {"agree": 3, "disagree": 0}, "mean_difference": 0.0833, "mean_absolute_difference_as_percent_of_the_mean_size": 6.1, "mean_absolute_difference_in_changes_between_members_as_percent_of_their_mean_size": 14.4}}}]}